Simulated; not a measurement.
{"property": "energy of slip along a plane", "host": "WSi2", "host_structure": "C11b", "slip": "slip by [1 0 0] on (0 1 1)", "condition": "+2% of biaxial strain", "series": ["The slip by [1 0 0] on (0 1 1) in C11b WSi2, by biaxial strain"], "definition": "It's the generalised stacking-fault energy: the excess over the perfect crystal, for each unit of area, as the crystal above a plane slips on that below. Its highest value is the unstable fault energy, and isn't a dislocation's Peierls barrier. On the straight path the atoms and the cell relax only along the normal. Its second half mirrors its first. On the free path they also relax sideways, at right angles to the vector. No atom relaxes along the vector, and the plane keeps its smallest cell, so a lower route may exist. Where the plane has unlike gaps between its layers of atoms, the curve is for one of them, which the structure shows. The strain lies in the fault's plane, and the crystal is free along the normal.", "method": "r²SCAN, with plane waves and PAW, in a leaning periodic cell of 21 atoms with no vacuum, and one slip plane in its 21 Å. The learned potential PET-MAD mapped 121 shifts, up to 1.1 Å to either side of the straight path, in the unstrained neutral crystal, in each of 2 gaps between atomic planes, and chose the gap. Its lowest route gave the free path's starts. The plane waves faded out smoothly about a cutoff of 330 eV, with Gaussian smearing of 0.2 eV, and energies are taken to zero width. It was relaxed on 10×7×2 k-points, and its energy is on 17×12×2 (generalised). The DFT code's search for lower electronic states ran on each final structure, and included magnetic ones. PBEsol, RPBE and LDA repeated the highest points as single points on r²SCAN's structures, at 330, 330 and 330 eV. The structures were scaled by 0.999 for PBEsol, 1.011 for RPBE and 0.993 for LDA, which brings the pure host to that functional's own volume. There is no spin–orbit coupling, and no vibration or temperature. Neighbours are listed out to 3.15 Å, or to 1.22 times the nearest one's distance if that is more.", "known_errors": "The energy of slip hasn't been checked against measurements. Cells half as long again moved six curves' tops by 0.3% on average. A search on a wider grid, with about four times the points, found no lower unbroken path for any of 20 curves drawn at random. The effect of strain or of carriers hasn't been checked against measurements.", "geometry_r2SCAN": {"vector_in_the_printed_cells_ang": [-3.276, 0.0, 0.0], "its_length_ang": 3.276, "gap_between_the_atomic_planes_ang": 0.973}, "straight_path": {"highest_energy_mJ_per_m2": {"r2SCAN": 1939, "PBEsol": 1994, "RPBE": 1749, "LDA": 1986}, "agreement": "The methods agree on the sign. They span 245, or 13% of their mean size.", "its_share_of_the_vector": 0.5, "steepest_slope_r2SCAN_GPa": 20.11, "curve_r2SCAN": {"share_of_the_vector": [0.083, 0.167, 0.25, 0.333, 0.417, 0.5], "energy_mJ_per_m2": [270, 801, 1279, 1645, 1864, 1939], "restoring_stress_GPa": [17.44, 19.44, 15.33, 10.05, 5.23, 0.0], "expansion_along_the_normal_ang": [0.03, 0.1, 0.17, 0.25, 0.32, 0.34], "shortest_distance_across_the_plane_ang": ["W–Si 2.51", "Si–W 2.49", "Si–Si 2.49", "Si–Si 2.48", "Si–Si 2.48", "Si–Si 2.48"]}, "at_the_highest_point_r2SCAN": {"on_the_coarser_mesh_mJ_per_m2": 1926, "nearest_inequivalent_atoms": [{"element": "W", "height_ang": -4.6, "neighbours_ang": "2 Si at 2.603, 2 Si at 2.641, 3 Si at 2.651, 2 Si at 2.655, 1 Si at 2.667, 1 W at 3.139", "bader_charge_e": 0.15}, {"element": "Si", "height_ang": -3.6, "neighbours_ang": "2 W at 2.560, 1 Si at 2.617, 2 Si at 2.640, 2 W at 2.655, 1 W at 2.667, 2 Si at 2.687, 1 Si at 3.061", "bader_charge_e": -0.04}, {"element": "Si", "height_ang": -2.6, "neighbours_ang": "2 Si at 2.516, 2 W at 2.611, 1 Si at 2.617, 1 W at 2.623, 2 W at 2.650, 2 Si at 2.687", "bader_charge_e": -0.06}, {"element": "W", "height_ang": -1.72, "neighbours_ang": "2 Si at 2.560, 1 Si at 2.594, 2 Si at 2.611, 3 Si at 2.624, 1 Si at 2.636, 1 W at 3.139", "bader_charge_e": 0.18}, {"element": "Si", "height_ang": -0.8, "neighbours_ang": "1 Si at 2.477, 2 Si at 2.516, 1 W at 2.594, 2 W at 2.624, 1 W at 2.636, 1 Si at 3.061", "bader_charge_e": -0.17}], "cell_ang": [[3.276, 0.0, 0.0], [1.638, 4.304, 0.0], [-1.638, -0.113, 20.952]], "atoms_ang": ["Si 1.638 0.587 0.522", "W 1.638 3.058 1.496", "Si 3.276 1.225 2.496", "Si 3.276 3.645 3.466", "W 1.638 1.812 4.432", "Si 0.000 -0.021 5.436", "Si 3.276 2.399 6.432", "W 1.638 0.566 7.313", "Si 1.638 3.037 8.231", "Si 1.638 1.153 9.840", "W 1.638 3.624 10.758", "Si 0.000 1.791 11.640", "Si 3.276 4.211 12.636", "W 1.638 2.378 13.639", "Si 0.000 0.546 14.605", "Si 0.000 2.966 15.575", "W 1.638 1.133 16.576", "Si 1.638 3.604 17.549", "Si 0.000 1.720 18.526", "W 3.276 4.191 19.512", "Si 1.638 2.358 20.498"]}}, "free_path": "It leapt 1.7 Å sideways between two points, past a ridge that wasn't calculated, so it gives no barrier.", "perfect_crystal_r2SCAN": {"space_group": "I4/mmm (139)", "unstrained_cell_to_which_the_indices_refer": {"a_ang": 3.211, "b_ang": 3.211, "c_ang": 7.804, "alpha": 90.0, "beta": 90.0, "gamma": 90.0}, "bulk_modulus_at_fixed_shape_and_sites_GPa": 237, "stress_xx_yy_zz_GPa_tension_positive": [9.2, 11.4, 0.0], "atoms": [{"element": "Si", "neighbours_ang": "1 Si at 2.608, 2 W at 2.620, 2 Si at 2.641, 2 W at 2.648, 1 W at 2.660, 2 Si at 2.679", "bader_charge_e": -0.06}, {"element": "W", "neighbours_ang": "4 Si at 2.620, 4 Si at 2.648, 2 Si at 2.660", "bader_charge_e": 0.13}]}, "run_times": ["r²SCAN relaxation of the perfect crystal, in the DFT code (3 atoms): 45 s on 8 vCPUs (AMD EPYC).", "a search of paths of slip on the learned potential PET-MAD (12 atoms): 66 s on 16 vCPUs (AMD EPYC).", "r²SCAN single points of the perfect crystal, in the DFT code (21 atoms): 373 s on 8 vCPUs (AMD EPYC 9755).", "r²SCAN relaxations and single points along a slip, in the DFT code, 3 runs (21 atoms): 377 to 2,919 s each on 16 vCPUs (Intel Xeon).", "PBEsol search for the perfect crystal's volume, in the DFT code (3 atoms): 11 s on 8 vCPUs (AMD EPYC).", "PBEsol single points on r²SCAN's structures, in the DFT code (21 atoms): 267 s on 16 vCPUs (Intel Xeon).", "RPBE search for the perfect crystal's volume, in the DFT code (3 atoms): 21 s on 8 vCPUs (AMD EPYC).", "RPBE single points on r²SCAN's structures, in the DFT code (21 atoms): 150 s on 16 vCPUs (AMD EPYC).", "LDA search for the perfect crystal's volume, in the DFT code (3 atoms): 15 s on 8 vCPUs (AMD EPYC).", "LDA single points on r²SCAN's structures, in the DFT code (21 atoms): 280 s on 16 vCPUs (Intel Xeon)."]}